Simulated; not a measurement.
{"formula": "Na2GdF6", "space_group": "P321", "property": "Bader charges", "method": {"name": "r²SCAN, with Bader's analysis of the density", "program": "our DFT code", "known_error": "In our tests on over 100 crystals, our DFT code's and VASP's mean charges of an element differed by 0.01 e in the median, and by about 0.3 e at most, in perchlorates, where our DFT code's match a calculation with all the electrons."}, "notes": ["Sites are numbered by element in the order of the structure's list, and are given only where an element's atoms differ by 0.05 e or more.", "A Bader charge is not an oxidation state: in a salt it's usually smaller, and in an alloy it also counts how the atoms share the space.", "Our own script averages the atoms' charges, and gives any maximum of the density on a bond between two like atoms of a non-metal or metalloid to those atoms.", "The remaining notes are on the crystal's structure and ground state.", "r²SCAN can choose the wrong magnetic order, or give one to a crystal that really has none."], "caution": "The crystal's structure or ground state is in some doubt; see the notes after the results.", "structure": {"cell": {"a": 6.003, "c": 7.226}, "sites": [["Na", "2d", "1/3", "2/3", 0.449], ["Na", "2d", "1/3", "2/3", 0.9773], ["Gd", "2c", 0, 0, 0.254], ["F", "3e", 0.7502, 0, 0], ["F", "3f", 0.7435, 0, 0.5], ["F", "6g", 0.0151, 0.3873, 0.2336]], "relaxed_in": "r²SCAN", "starting_structure": "a guess, made by putting other elements into another crystal's structure, and relaxing or resizing it with learned potentials"}, "values": {"mean_charges_e": {"Na": 0.91, "Gd": 2.36, "F": -0.7}, "charges_of_unlike_sites_e": {"F1": -0.67, "F2": -0.78, "F3": -0.67}, "mean_basin_volumes_Å3": {"Na": 8.2, "Gd": 13.1, "F": 13.9}}, "ground_state": {"method": "r²SCAN", "program": "our DFT code", "energy_above_hull_meV_per_atom": 73, "magnetic_order": "antiferromagnetic"}, "notes_on_the_results": {"notes": ["The remaining notes are on the crystal's structure and ground state.", "The crystal's relaxation began in space group P321 with 9 atoms in the primitive cell, and didn't keep that symmetry.", "The pattern of the opposed spins is in doubt, since the order that was lowest in rougher runs seems to lack a change of structure by which the ground state gained.", "Against the structure on which the magnetic orders were first compared, the lowest one's relaxation shifts atoms by up to 0.14 Å.", "In r²SCAN, a gap as narrow as this crystal's is often half the real one, or less."]}, "run_times": {"this_property": ["Our DFT code, r²SCAN single point with Bader charges (36 atoms, 288 k-points, spin-polarised): 4.0 min on 16 vCPUs (Intel Xeon)."]}}